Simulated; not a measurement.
{"series": "Adsorption of SiH2(NHtBu)2 on H-ended Si", "what_changes": "the face", "about": "These values are gathered from the members' own records, and the series may have further members that aren't given here. A pair of members is compared in the methods that have both. The methods disagree on it if two put it in opposite orders, each by more than any stated margin, and it's otherwise too close to tell if one is within that margin. Signs are counted likewise. A percentage is null where the mean size is within the margin. Agreement between methods doesn't show that they're right.", "quantities": [{"quantity": "adsorption energy, in eV", "methods_and_checks": ["Plane-wave PAW DFT, with one adsorbate in a periodic slab's cell. A learned potential proposed the poses, r²SCAN+rVV10 relaxed the best, and the other functionals took its lowest structure, which they relaxed again on metals and left as it was elsewhere, so another form may be lower in them. Each value is for the lowest structure found in which the adsorbate stays whole, counted from the clean slab and the free adsorbate, and is negative for binding. A member that reacted in every start, or in effect in its lowest structure, is missing. Reactions weren't searched for and no barrier was calculated, so a member with no remark on a lower product may be only metastable too. Members can also differ in their cell, as each one's coverage shows, and unlike surfaces in their slab's thickness and in how fully they're ended."], "members": [{"member": "Si(100)-(2×1), with one H on each dimer atom", "note": "0.4 per nm²; no bond to the surface; its class is unchecked against measurements", "r²SCAN+rVV10": -0.5, "rev-vdW-DF2": -0.51, "RPBE-D3": -0.48, "HSE06-D3": -0.66, "ωB97M-V": -0.64}, {"member": "Si(110), with one H on each top Si atom", "note": "0.6 per nm²; no bond to the surface; its class is unchecked against measurements", "r²SCAN+rVV10": -0.5, "rev-vdW-DF2": -0.52, "RPBE-D3": -0.5, "HSE06-D3": -0.63, "ωB97M-V": -0.63}, {"member": "Si(111), with one H on each top Si atom", "note": "0.7 per nm²; no bond to the surface; its class is unchecked against measurements", "r²SCAN+rVV10": -0.44, "rev-vdW-DF2": -0.46, "RPBE-D3": -0.43, "HSE06-D3": -0.63, "ωB97M-V": -0.6}], "agreement": {"margin": 0.05, "all methods": {"on_each_member's_sign": {"agree": 3, "disagree": 0}, "on_each_pair's_order": {"agree": 0, "disagree": 0, "too_close_to_tell": 3}}, "rev-vdW-DF2 against r²SCAN+rVV10": {"on_each_member's_sign": {"agree": 3, "disagree": 0}, "on_each_pair's_order": {"agree": 1, "disagree": 0, "too_close_to_tell": 2}, "mean_difference": -0.0167, "mean_absolute_difference_as_percent_of_the_mean_size": 3.5, "mean_absolute_difference_in_changes_between_members_as_percent_of_their_mean_size": null}, "RPBE-D3 against r²SCAN+rVV10": {"on_each_member's_sign": {"agree": 3, "disagree": 0}, "on_each_pair's_order": {"agree": 1, "disagree": 0, "too_close_to_tell": 2}, "mean_difference": 0.01, "mean_absolute_difference_as_percent_of_the_mean_size": 2.1, "mean_absolute_difference_in_changes_between_members_as_percent_of_their_mean_size": null}, "HSE06-D3 against r²SCAN+rVV10": {"on_each_member's_sign": {"agree": 3, "disagree": 0}, "on_each_pair's_order": {"agree": 0, "disagree": 0, "too_close_to_tell": 3}, "mean_difference": -0.16, "mean_absolute_difference_as_percent_of_the_mean_size": 33.3, "mean_absolute_difference_in_changes_between_members_as_percent_of_their_mean_size": null}, "ωB97M-V against r²SCAN+rVV10": {"on_each_member's_sign": {"agree": 3, "disagree": 0}, "on_each_pair's_order": {"agree": 0, "disagree": 0, "too_close_to_tell": 3}, "mean_difference": -0.143, "mean_absolute_difference_as_percent_of_the_mean_size": 29.9, "mean_absolute_difference_in_changes_between_members_as_percent_of_their_mean_size": null}}}]}